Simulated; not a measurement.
{"title": "Diffusion of Si through TiN, as an interstitial", "series": ["Guests in TiN, between the sites", "Si in conducting nitrides, between the sites"], "method": "Plane-wave PAW DFT in our DFT code, in a neutral periodic cell of the ideal crystal, of fixed size, at 0 K, with no zero-point energy or spin–orbit coupling. The learned potential PET-OMat-S 1.0 proposed starting structures, and gives none of the values. r²SCAN relaxed them with quicker settings: a 2×2×2 k-mesh, a smearing of 0.2 eV, coarser grids, larger cores for a host's late metals, and plane waves that fade out around 390 eV. r²SCAN's energies are single points at those structures, on a 6×6×6 mesh (interpolated from a coarser one) with that cutoff at 510 eV and a search for lower electronic and magnetic states, and are extrapolated from a smearing of 0.1 eV to none. PBEsol, RPBE and optB86b-vdW gave single points on the coarse mesh, with spin only where r²SCAN has moments and with those structures stretched to each one's own lattice, and take r²SCAN's correction for the mesh. HSE06 did likewise at r²SCAN's lattice, for r²SCAN's lowest form and highest saddle alone, though a hybrid on so coarse a mesh is unreliable in a conductor.", "search": "The potential found 5 forms and tried 34 paths between them. r²SCAN then made 10 relaxations, screened the saddles that could matter by single points, and made 1 climbing-image elastic band, from bent starts. No saddle's vibrations were calculated. The search lets the guest push out a host atom that stays near, but adds no other defect to the ideal crystal. This is diffusion through the perfect lattice, while in a real film grain boundaries are often much faster.", "definitions": "The migration barrier is the highest saddle of the lowest path found on which the guest can travel without end, over the defect's lowest form. The highest saddle over the guest's own element is the solution energy plus the barrier. The guest comes from diamond-cubic Si. A relaxation volume is by how much the defect would swell a free crystal, and directions are on the conventional cell's three axes.", "known_errors": "Interstitials' barriers in compounds haven't been checked against measurements. In tests, a final mesh 1.6 times as dense moved 9 barriers by 0.01 eV on average (0.4% of their size, and 0.03 eV at most), and 21 vacancies' formation energies by 0.03 eV on average (1.4% of their size, and 0.13 eV at most). Cells of twice the size moved 14 barriers by 0.09 eV on average (3.0% of their size, and 0.39 eV at most), and 12 vacancies' formation energies by 0.07 eV on average (2.3% of their size, and 0.29 eV at most). VASP in our DFT code's place moved 7 barriers by 0.01 eV on average (0.3% of their size, and 0.02 eV at most), and 4 vacancies' formation energies by 0.01 eV on average (0.3% of their size, and 0.02 eV at most). The search can miss a lower path or form. Of 53 routes that a test searched again, twice as hard and with other potentials, 4 ended with a saddle or a resting form over 0.1 eV lower, and 2 with one that much higher, by up to 23% of the barrier. ", "host": {"name": "TiN", "structure": "rock salt", "space_group": "Fm-3m (225)", "r²SCAN lattice constants, Å": [4.232, 4.232, 4.232], "r²SCAN bulk modulus, GPa": 296, "supercell": "128 sites, at least 11.97 Å from their images", "formation energy, eV per atom": {"r²SCAN": -1.95, "PBEsol": -1.93, "RPBE": -1.52, "optB86b-vdW": -1.94}, "r²SCAN mean Bader charges, e": {"Ti": 1.83, "N": -1.83}, "r²SCAN chemical potentials, in eV from the pure elements'": {"Ti-rich (where N vacancies cost nothing)": {"Ti": -0.89, "N": -3.01}, "N-rich (where Ti vacancies cost nothing)": {"Ti": -3.11, "N": -0.8}}}, "values": {"migration barrier, eV": {"r²SCAN": 2.35, "PBEsol": 2.32, "RPBE": 2.19, "optB86b-vdW": 2.26, "HSE06": 2.23}, "solution energy, eV": {"r²SCAN": 8.39, "PBEsol": 7.98, "RPBE": 7.71, "optB86b-vdW": 8.02}, "highest saddle over the guest's own element, eV": {"r²SCAN": 10.74, "PBEsol": 10.3, "RPBE": 9.9, "optB86b-vdW": 10.28}, "directions": "That barrier is for travel in all three dimensions.", "agreement": "r²SCAN, PBEsol, RPBE and optB86b-vdW put the migration barrier from 2.19 to 2.35 eV, a spread of 7% of r²SCAN's value."}, "rates": {"about": "Each is log₁₀ of a rate in s⁻¹, as ν exp(−E/kT) with that functional's energy. ν is 9.4 THz, the frequency in a sine-shaped well of the limiting hop's r²SCAN height, length and mass. That leaves out the entropy and the number of equivalent hops, which can add two or more decades, and an error of 0.1 eV is 0.75 decades at 400 °C.", "one interstitial's passages over the highest saddle": {"100 °C": {"r²SCAN": -18.7, "PBEsol": -18.4, "RPBE": -16.6, "optB86b-vdW": -17.5}, "400 °C": {"r²SCAN": -4.6, "PBEsol": -4.4, "RPBE": -3.4, "optB86b-vdW": -3.9}, "800 °C": {"r²SCAN": 2.0, "PBEsol": 2.1, "RPBE": 2.7, "optB86b-vdW": 2.4}}}, "the lowest form, in r²SCAN": {"form": "The guest lies off the sites, 1.83 Å from the nearest.", "guest's nearest atoms' distances, Å": {"N": [1.72, 1.72, 1.72, 1.72]}, "guest's Bader charge, e": 2.98, "guest's Bader volume, Å³": 2.9, "guest's moment, μB": 0.0, "relaxation volume, Å³": 18.1, "atoms around the guest (x y z from it, Å)": "N -1.00 0.99 0.99; N 0.99 0.99 -1.00; N 0.99 -1.00 0.99; N -0.99 -0.99 -0.99; Ti 1.31 1.31 1.31; Ti -1.31 1.31 -1.31; Ti -1.31 -1.31 1.31; Ti 1.31 -1.31 -1.31"}, "the highest saddle, in r²SCAN": {"on a hop in which": "the guest moves 2.11 Å", "guest's nearest atoms' distances, Å": {"N": [1.67, 1.67, 2.05, 2.06], "Ti": [2.08]}, "guest's Bader charge, e": 2.71, "guest's Bader volume, Å³": 4.0, "guest's moment, μB": 0.0, "relaxation volume, Å³": 19.9, "atoms around the guest (x y z from it, Å)": "N 0.62 -0.01 -1.55; N -1.55 -0.01 0.62; N 0.67 1.82 0.67; N 0.67 -1.83 0.67; Ti 1.47 0.00 1.47; Ti -1.68 0.00 -1.68; Ti 0.69 2.19 -1.49; Ti -1.49 2.19 0.69; Ti 0.69 -2.20 -1.49; Ti -1.49 -2.20 0.69; N -1.45 -2.10 -1.45; N -1.45 2.10 -1.45; N 3.12 -0.01 0.63; N 0.63 -0.01 3.12; Ti 2.89 0.00 -1.47; Ti -1.47 0.00 2.89"}, "path": {"about": "Energies here are r²SCAN's with the quicker settings, over form A, which is the lowest with the final ones. These hops can be repeated without end, and each round advances the guest by 2.12 Å along [0 1 0] on average.", "forms": {"A": {"energy, eV": 0.0, "form": "The guest lies off the sites, 1.83 Å from the nearest."}}, "hops": [{"from": "A", "to": "A", "in which": "the guest moves 2.11 Å", "top, eV": 2.31}]}, "run_times": ["r²SCAN relaxation of the perfect supercell, in our DFT code (128 atoms): 56 s on 16 vCPUs (AMD EPYC).", "r²SCAN single points at the full cutoff, on the fine mesh with a search for lower electronic states, and on the coarse mesh, in our DFT code, 3 runs (128 to 129 atoms): 344 to 648 s each on 32 vCPUs (AMD EPYC, Intel Xeon).", "single points in PBEsol, RPBE, optB86b-vdW, in our DFT code, 2 runs (128 to 129 atoms): 128 to 408 s each on 8 vCPUs (AMD EPYC).", "relaxations of a reference crystal or molecule in each functional, in our DFT code, 8 runs (2 to 8 atoms): 6 to 16 s each on 8 vCPUs (AMD EPYC).", "a search for forms and paths with the learned potential PET-OMat-S 1.0, which only proposes structures (129 atoms): 773 s on 8 vCPUs (AMD EPYC).", "a stretch of the search for the lowest path, which is many r²SCAN relaxations and elastic bands, in our DFT code (129 atoms): 1,545 s on 16 vCPUs (Intel Xeon).", "single points in HSE06, in our DFT code (129 atoms): 54 s on one H200."]}